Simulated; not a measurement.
{"formula": "GaTi3VSe8", "space_group": "R3m", "property": "orbital make-up of the electronic states", "method": {"name": "r²SCAN, with Löwdin's projections of the states", "program": "our DFT code", "known_error": "In our tests on 61 crystals, our DFT code and VASP agreed within 0.05 eV on a centre and 1 point on a share nine times in ten, but another choice of orbitals often changes a share by 10 to 60% of itself, and typically moves a centre by 0.1 eV, or by 0.3 for an early metal's d and 0.7 for a metal's p."}, "notes": ["Our DFT code projects the states on free atoms' orbitals, made orthogonal by Löwdin's method, and our own script averages over energy, so counts and shares are approximate.", "A shell's centre is the mean energy of the middle 80% of its filled states, over all its element's atoms, and its marks are the means around their 10% and 90% points. Its count includes its share of the bonds, so a formally empty shell has one too.", "Energies are from the Fermi level, and states are counted down to −17 eV. A shell may have gaps between its marks, so its centre is a mean and needn't be a level. Weight in a distant band can pull a mark far out, and the centre too.", "Densities of states are of both spins, and are converged to about 5%, except beside narrow peaks and in dips. Those at the Fermi level are averaged over about 0.1 eV, so beside a steep edge they take in its tail.", "The rest of the states lies in shells that aren't named, such as most elements' outer s, or in no orbital, as between the atoms. Most metals' empty p shells aren't projected on, so their neighbours' counts and shares take in part of that weight.", "These states are calculated without spin–orbit coupling, which would split Se 4p.", "The remaining notes are on the crystal's structure and ground state.", "r²SCAN can give a metal moments that are too large, or that the real one lacks, and can choose the wrong order."], "caution": "The crystal's structure or ground state is in some doubt; see the notes after the results.", "values": {"filled_shells": {"Ga 4s": {"electrons_per_atom": 1.1, "centre_eV": -7.98, "lower_mark_eV": -14.1, "upper_mark_eV": -4.1}, "Ga 4p": {"electrons_per_atom": 1.7, "centre_eV": null, "lower_mark_eV": null, "upper_mark_eV": -2.3}, "Ti 3d": {"electrons_per_atom": 2.7, "centre_eV": -2.81, "lower_mark_eV": null, "upper_mark_eV": -0.5}, "V 3d": {"electrons_per_atom": 3.8, "centre_eV": -1.69, "lower_mark_eV": -4.4, "upper_mark_eV": -0.5}, "Se 4p": {"electrons_per_atom": 4.5, "centre_eV": -3.31, "lower_mark_eV": -5.2, "upper_mark_eV": -1.7}}, "states_at_the_fermi_level_per_eV_per_atom": 0.19, "mean_states_per_eV_per_atom_in_ranges_from_the_fermi_level": {"−1.5 to 0 eV": 0.3, "−0.3 to 0 eV": 0.21, "0 to 0.3 eV": 0.26, "0 to 1.5 eV": 0.7}, "shares_at_the_fermi_level_percent": {"Ti 3d": 79, "Se 4p": 14, "V 3d": 2, "Ga 4p": 1, "the rest": 4}, "states_at_the_fermi_level_per_eV_per_atom_of_its_element": {"Ga 4s": 0.008, "Ga 4p": 0.025, "Ti 3d": 0.65, "V 3d": 0.054, "Se 4p": 0.042}}, "structure": {"cell": {"a": 7.385, "c": 18.069}, "sites": [["Ga", "3a", 0, 0, 0], ["Ti", "9b", 0.1484, 0.8516, 0.4616], ["V", "3a", 0, 0, 0.6036], ["Se", "3a", 0, 0, 0.3698], ["Se", "3a", 0, 0, 0.8649], ["Se", "9b", 0.1517, 0.8483, 0.705], ["Se", "9b", 0.1603, 0.8397, 0.2019]], "relaxed_in": "r²SCAN", "starting_structure": "a guess, made by putting other elements into another crystal's structure, and relaxing or resizing it with learned potentials"}, "ground_state": {"method": "r²SCAN", "program": "our DFT code", "energy_above_hull_meV_per_atom": 0, "magnetic_order": "ferromagnetic", "kind_of_order_is_decided_in_this_method": false}, "notes_on_the_results": {"notes": ["Part of Ga 4p lies far down, among the s bands, which pull its lower mark down to −13.7 eV, and can pull its centre too, which comes out at −6.76 eV, so neither is given as a value.", "Part of Ti 3d lies far down, among the s bands, which pull its lower mark down to −6.8 eV, so that isn't given as a value.", "Within 1.5 eV of the Fermi level the density of states, per eV and atom and averaged over about 0.1 eV, is highest (1.25) at +1.40 eV. Within 1.5 eV of the Fermi level it is lowest (0.099) at −0.30 eV.", "The remaining notes are on the crystal's structure and ground state.", "The magnetic order is undecided, since the lowest states are too close to rank with confidence.", "The V ions lie on a symmetry axis and, by a rough count from the net moment, may have their d level partly filled. Uniform strains that split it led to no clearly lower state, but no run started from a Jahn–Teller distortion that alternates from ion to ion. So r²SCAN could have missed a gap that needs such a distortion, or an order of the orbitals or charges.", "The ground state's bands, in r²SCAN, touch or overlap only slightly, and that functional can close a real gap."]}, "run_times": {"this_property": ["Our DFT code, r²SCAN single point with density of states (13 atoms, 6×6×6 k-mesh, 11×11×11 k-mesh for the density of states, spin-polarised): 2.0 min on 16 vCPUs (AMD EPYC)."]}}